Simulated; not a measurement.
{"formula": "La4SiSb2", "space_group": "I-42d", "property": "plasma frequency and Fermi velocity", "method": {"name": "r²SCAN+rVV10", "program": "The DFT code and BoltzTraP2 26.3.1", "known_error": "In our tests on 28 metals, its plasma frequencies missed the measured ones by 13% in the median and were mostly too high, most of all in the magnets Fe and FeSn, at 1.7 and 2.6 times the measured."}, "notes": ["BoltzTraP2 interpolated the bands from 126 irreducible k-points. The sums over the Fermi surface are at 300 K, without spin–orbit coupling. The plasma frequency is Drude's, unscreened. All electrons are taken to have one mean free path λ, which isn't calculated. Correlations that make electrons heavier are left out.", "These are the figures of the magnetic order that is given, and can change much with that order."], "caution": "The crystal's structure or ground state is in some doubt; see the notes after the results.", "structure": {"cell": {"a": 9.505, "c": 9.678}, "sites": [["La", "16e", 0.069, 0.1913, 0.2966], ["Si", "4a", 0, 0, 0], ["Sb", "8d", 0.3842, 0.25, 0.125]], "relaxed_in": "r²SCAN+rVV10", "starting_structure": "a guess, made by putting other elements into another crystal's structure, and relaxing or resizing it with learned potentials"}, "values": {"plasma_frequency_eV": 1.71, "rms_fermi_velocity_1e5_m_per_s": 1.9, "resistivity_times_mean_free_path_1e-16_ohm_m2": 35.0, "lowest_plasma_frequency_eV": 1.38, "highest_plasma_frequency_eV": 1.85, "resistivity_times_mean_free_path_along_best_axis_1e-16_ohm_m2": 29.8, "resistivity_times_mean_free_path_along_worst_axis_1e-16_ohm_m2": 53.8, "spin_polarisation_of_current_percent": 7}, "ground_state": {"method": "r²SCAN+rVV10", "program": "dft", "energy_above_hull_meV_per_atom": 7, "magnetic_order": "ferromagnetic", "kind_of_order_is_decided_in_this_method": false}, "notes_on_the_results": {"notes": ["The plasma frequency is 1.85 eV in the ab plane and 1.38 along c, with a root mean square of 1.71.", "The resistivity times λ is 29.8 × 10⁻¹⁶ Ω m² in the ab plane and 53.8 along c, with a harmonic mean of 35.0.", "The mean plasma frequency is 1.25 eV for the majority spin and 1.16 eV for the minority spin, which add in squares. In these sums the two spins have 0.48 and 0.48 states per eV and atom, with root-mean-square velocities of 1.96 and 1.84 × 10⁵ m/s. With one relaxation time, the current's spin polarisation is 7%, in favour of the majority spin.", "The remaining notes are on the crystal's structure and ground state.", "The magnetic order is undecided, since the lowest states are too close to rank with confidence. DFT often gives a metal weak moments that the real one lacks, so this one's may not be real."]}, "run_times": {"this_property": ["r²SCAN+rVV10 single point with band energies, 5 runs (14 atoms, 6×6×6 k-mesh, spin-polarised): from 56 s (bands at 27 k-points) to 3.0 min (bands at 320 k-points) on 16 vCPUs (AMD EPYC), summing to 9.5 min.", "BoltzTraP2, band interpolation and Boltzmann transport, 3 runs (14 atoms, 12 bands): from 2 s (27 irreducible k-points) to 3 s (126 irreducible k-points) on 4 vCPUs (AMD EPYC), summing to 7 s.", "Together these used 2.5 vCPU-hours."]}}